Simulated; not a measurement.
{"film": "amorphous InGaZnO₄", "defect": "one Cl in place of an O", "series": "Cl atoms in place of O in amorphous InGaZnO₄, from site to site", "method": "Plane-wave PAW DFT in our DFT code, at the one k-point (¼, ¼, ¼) and at the film's own fixed lattice. r²SCAN found the structures, with the middle of a smooth cutoff at 330 eV in the searches and then at 540 eV. HSE06, DD-PBE0 and HISS are single points at those structures, at 510 eV. DD-PBE0 has 1/ε∞ = 0.276 of exact exchange, by the film's calculated ε∞, and HISS is a double range-separated hybrid. An even number of electrons was relaxed without spin, and then tested for a lower magnetic state in r²SCAN, but not in the hybrids. \"HSE06, relaxed\" is no single point, but has each structure converged again in HSE06. At each charge DFT relaxed starting structures about the site. Where a first round of those gave a form of the wanted sort, with an even number of electrons, a learned potential proposed more. The lowest form of that sort was taken, which needn't be the lowest in the cell. Where hops were searched, it then settled, step by step, into any lower minimum that it reaches with its charge kept, either over less than 0.2 eV or, if that minimum is no hop away, by a way no higher than its lowest hop. The film wasn't annealed about it. At +1 it's the ion Cl⁻ at the chosen O's site, or within 2.5 Å of it. At −1, r²SCAN searched for a form that traps two further electrons on metals, of which one lies within 4.2 Å of that site or of the ion. Where there is none, or the level (+1/−1) lies over the conduction edge, it's a shallow donor as far as this search shows, and any such trap is at most metastable. Its starts had the ion at or beside its site, so that form and level are for an ion that has had no time to diffuse away. Parting into a neutral vacancy and a distant ion is often lower, and is estimated apart, where both were calculated. That adds the vacancy's formation energy to that of the added ion that is its cell's lowest in r²SCAN, with no interaction or barrier. Charge 0 wasn't searched, since all three traps of one electron that we tested gave it to the band in a larger cell. A hop moves the defect by over 1.5 Å, or changes which anions are bonded to each other. It keeps its charge all the way, and in r²SCAN has a barrier back of at least 0.15 eV. Ways on which the charge leaves for a band weren't aimed at, and don't count. A move of under 2.5 Å counts only if the ion both loses a metal and gains one. Changing places with an O was hardly searched. A hop may only cross the void that it's in, and leaving that can take several times as much, so the lowest doesn't show how mobile it is. Its hops were aimed at places between the film's atoms. Most leave its own site vacant, though an O may move in. Those by way of a second vacancy, which may be far lower, weren't searched. A hop's barrier is r²SCAN's highest saddle over the start, with no zero-point energy or correction for images. Where it has several, those within 0.1 eV of that one were tested too, and some lower ones, as where its prefactor is large. Its rate adds the waiting time over any of them that lengthens the wait by a quarter or more in some method. An untested one may still be the slowest. A rate is along that one way, and counts no time in any minimum but the start. A hop's end may fall further. A single hop may be undone, so these aren't the activation energies of diffusion. Climbing-image nudged elastic bands (NEBs) ran towards the likeliest neighbouring minima. A saddle was sought at each hump, and any that converged was relaxed down both sides, until saddles, or NEBs with no hump, joined the two ends, or a few rounds had run. The lowest hops found are given, with each sort of end in turn. Rates are from harmonic transition-state theory with quantum modes and no thermal expansion, times Skodje and Truhlar's tunnelling factor for a parabolic barrier. A prefactor is one saddle's rate divided by exp(−barrier/kT), so it includes the zero-point energy, which the barrier leaves out. Every method's rate has r²SCAN's prefactor, in which any other mode within 15 cm⁻¹ of zero counts as 15. The modes are the whole cell's, at the lower cutoff. Structures and charges are r²SCAN's. A way that was still unjoined after a few rounds of NEBs was dropped, unless those put it under every joined hop, in which case more were run. In, Ga and Zn count as bonded to O, F or N within 2.65, 2.35 and 2.5 Å, and to Cl within 0.35 more. Two anions are bonded within 2.1 Å, or 2.3 with Cl. A metal's count of O leaves out an added O₂. Its bond to O is broken or made if it passes that length by 0.15 Å on both sides.", "film's_making": "The film is modelled by 8 cubic, periodic and stoichiometric cells of 168 atoms, with no surface and no hydrogen of their own. A learned potential cooled each from a melt, at 10 K/ps from 1,900 to 700 K, at no pressure. r²SCAN relaxed the cells to zero pressure, though a cube keeps a shear stress of about 1 GPa, and aged them: it put a vacancy (neutral, and +2) or a proton at each O, or a hydride beside each metal atom, relaxed, undid that and relaxed again, and kept any form that was over 0.04 eV lower with no O–O or metal–metal bond. A wider search can still find lower ones. A sputtered or ALD film isn't made so, and its structure may differ.", "known_errors": "At 14 sites of seven such defects in two compositions, r²SCAN's search was repeated with about twice the starts and paths. Two, of F and Cl in an O's place, found lower starts and hadn't ended. Of the others' 14 lowest barriers, eight stayed within 0.05 eV, and six fell, by 3 to 23%, so a lower hop is often missed. Converged again in cells four times as large, in r²SCAN at the lower cutoff, 13 barriers moved by 0.06 eV (root mean square; 4% of their mean), and one of them by about 20%. Another, which moves 26 atoms, didn't converge there. At the same structures, 94 r²SCAN barriers, none of them O₂'s, differed in VASP by 0.05 eV (root mean square; 4% of their mean), and the oxide ion's by 9%. Against the RPA at the same structures, 131 barriers of F, Cl, N₂ and the oxide ion differed by 8% in r²SCAN, 4% in HSE06, 5% in DD-PBE0 and 14% in HISS (root mean squares, over their mean of 1.3 eV). These defects' prefactors weren't tested, and nor was the harmonic approximation.", "lab_check": "We know of no measured barrier or rate that is surely this defect's, so these values are unchecked.", "cell": {"atoms": "In24 Ga24 Zn24 O96", "side_Å": 12.92, "film's_density_g/cm³": 5.84}, "site": "cell 8, site 155 (In3Zn), an O that was chosen at random, apart from its cell's others", "charges": [{"charge": "+1", "start": {"it_is": "a chloride ion", "its_anions": [{"atom": "Cl", "its_metals_(and_how_many_O_each_has)": "In at 2.52 Å (3 O), Zn at 2.55 Å (3 O), In at 2.76 Å (5 O)", "Bader_charge_e": -0.68}]}, "search": "18 relaxations at neighbouring places, 19 NEBs and 19 saddles, some of which may be the same", "hops": [{"hop": "Cl moves to another place", "its_move_Å": 3.74, "its_metals": {"kept": "In", "lost": "InZn", "gained": "In"}, "from_its_site_at_the_start_and_the_end_Å": [0.6, 3.8], "an_O_ends_within_1_Å_of_where_it_was": false, "saddles_on_the_way": 1, "film's_change": {"furthest_move": "Cl by 3.74 Å", "move_over_0.5_Å": "1 Cl, 5 O, 1 In and 3 Zn", "bonds_broken": "2 In–O and 3 Zn–O", "bonds_made": "3 In–O and 2 Zn–O"}, "saddle": {"its_unstable_mode_moves_most": "Cl", "its_anions": [{"atom": "Cl", "its_metals_(and_how_many_O_each_has)": "In at 2.54 Å (5 O), Zn at 2.61 Å (3 O), In at 2.69 Å (5 O), In at 3.00 Å (6 O)", "Bader_charge_e": -0.68}], "atoms_within_3.5_Å_of_the_moving_Cl_xyz": "Cl 0.00 0.00 0.00; In 1.91 -0.47 1.61; Zn -0.56 2.50 0.48; In -0.95 0.82 -2.38; O -1.72 1.89 -0.86; O 0.86 -0.58 -2.57; O 1.51 -2.32 0.42; O 0.14 -1.06 2.66; O 0.14 2.02 2.17; In 0.27 -2.54 -1.56; In -1.16 0.57 2.96; O -1.31 -3.13 -0.01", "imaginary_wavenumber_cm⁻¹": 74}, "end": {"it_is": "a chloride ion", "its_anions": [{"atom": "Cl", "its_metals_(and_how_many_O_each_has)": "In at 2.58 Å (5 O), In at 2.92 Å (6 O)", "Bader_charge_e": -0.7}]}, "end_over_the_start_eV": {"r²SCAN": 2.12, "HSE06": 2.25, "DD-PBE0": 2.28, "HISS": 2.44}, "barrier_eV": {"r²SCAN": 2.52, "HSE06": 2.55, "DD-PBE0": 2.57, "HISS": 2.65}, "barrier's_range_across_methods": {"eV": 0.13, "percent_of_their_mean": 5}, "zero-point_change_eV": 0.01, "rates": {"100 °C": {"prefactor_THz": 0.78, "log10_of_the_rate_per_second": {"r²SCAN": -22.1, "HSE06": -22.5, "DD-PBE0": -22.8, "HISS": -23.9}, "range_in_decades": 1.8}, "250 °C": {"prefactor_THz": 0.79, "log10_of_the_rate_per_second": {"r²SCAN": -12.4, "HSE06": -12.7, "DD-PBE0": -12.8, "HISS": -13.7}, "range_in_decades": 1.3}, "400 °C": {"prefactor_THz": 0.8, "log10_of_the_rate_per_second": {"r²SCAN": -7.0, "HSE06": -7.2, "DD-PBE0": -7.3, "HISS": -8.0}, "range_in_decades": 1.0}}}], "barriers_of_the_other_hops_that_were_found,_in_r²SCAN_at_the_lower_cutoff_eV": [2.63, 2.84, 3.28], "notes": ["At the start, relaxing in HSE06 led to another structure, with a move of 0.8 Å, so that has no value."]}], "note_on_the_runs": "A run of rough relaxations has up to four, with the time of all and the steps of the longest.", "run_times": ["rough r²SCAN relaxations of a search, in our DFT code, 5 runs (168 atoms): 504 to 2,019 s each on 4 vCPUs (AMD EPYC, Intel Xeon).", "rough r²SCAN bands, with their saddles and descents, in our DFT code, 19 runs (168 atoms): 294 to 10,122 s each on 4 vCPUs (AMD EPYC, Intel Xeon).", "r²SCAN saddle search and single point, in our DFT code (168 atoms): 436 s on 8 vCPUs (Intel Xeon).", "single points in HSE06, DD-PBE0, HISS, with the search for lower states, in our DFT code, 2 runs (168 atoms): 44 to 52 s each on one H100.", "HSE06 saddle search and single point, in our DFT code (168 atoms): 44 s on one H100.", "r²SCAN relaxation and single point, in our DFT code (168 atoms): 356 s on 8 vCPUs (Intel Xeon).", "HSE06 relaxation and single point, in our DFT code (168 atoms): 46 s on one H100.", "the whole cell's rough r²SCAN force constants, by finite differences, in our DFT code, 2 runs (168 atoms): 218 to 308 s each on one H100."]}